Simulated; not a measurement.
{"material": "Cmcm Sr₂Ta₂O₇(010) on Pnnm OsP₂(101)", "family": "junctions of semiconductors and insulators", "design": {"substrate": "OsP2", "film": "Sr2Ta2O7", "fit": 1}, "method": "One abrupt interface between two stoichiometric slabs in vacuum, at 0 K, with the film strained to the substrate. Indices are on the axes of each space group's standard setting. Each crystal was relaxed beforehand in r²SCAN+rVV10 in VASP. The learned potential PET-MAD ranked its faces and endings, and with D3 chose the arrangement, and but for magnetic metals and some other magnets set the film's thinning and inner displacements and each slab's far face, which DFT holds as they are. r²SCAN+rVV10 in our DFT code (PAW, 480 eV, dipole correction) relaxed up to 6 Å on each side of the interface, and the same atoms of each slab alone, for up to three pairs of endings. The values are those of the pair with the highest work of separation less the cost of its two cuts, which is the potential's less what the bare slabs gain in DFT. Band edges are those of the unstrained bulk crystals in HSE06, plus any spin–orbit shift from r²SCAN in VASP, lined up by the atoms' potentials in each slab's middle, and followed to the interface along any field there.", "check_against_measurements": {"summary": "The valence offsets were compared with published measurements on 103 pairs, whatever face was measured, and the conduction offsets on 40, many of them derived from measured gaps. They were 0.91 and 0.93 eV off (root mean square). Half of the valence offsets were within 0.38 eV, but 19 missed by over 1 eV, and the worst by 3.9 eV. Sorted afterwards, those with a face that is said to be made neutral by a partly filled plane, or with a warning of a field, did no better than predicting no change, and those with a gap of over 6 eV were about 1.2 eV off. The work and the dipole are unchecked. About a fifth of the library was added after this comparison: most of its magnets, ordered alloys and semimetals, every crystal of over 24 atoms, and those with Pr, Nd or a noble gas.", "properties": {"valence offset": {"bar": "missed, with a mean error in a change of 0.92 eV, against a bar of 0.35 and 1.76 for predicting no change", "least_change_taken_as_resolved": "0.95 eV"}, "conduction offset": {"bar": "missed, with a mean error in a change of 0.70 eV, against a bar of 0.35 and 1.42 for predicting no change", "least_change_taken_as_resolved": "0.95 eV"}}}, "known_limit": "Our DFT code often warns that a k-mesh, which is shifted off Γ, lacks the crystal's symmetry. For 107 bulk crystals with that warning, the HSE06 gaps were within 0.1 eV of VASP's. Its effect on the slabs is untested.", "warnings": ["Nothing tests how far the two crystals would react in time, or whether this interface could be grown. Other faces, endings or oxygen contents can give very different values."], "caution": "Some of these results are doubtful; see the notes after them.", "substrate": {"formula": "OsP2", "space_group": "Pnnm", "lattice_lengths_A": [5.088, 5.895, 2.931], "face": "(101)", "cells_in_the_ending": 1, "outer_planes_before_relaxing": "P₂, Os₂ at 0.4 Å, P₂ at 0.8 Å, P₂ at 2.5 Å", "on_the_relaxed_bare_face": "each element's outermost atom lies at a depth of 0.0 Å for P and 0.4 Å for Os", "hse06_gap_eV": 1.38, "r2scan_rvv10_gap_without_spin_orbit_coupling_eV": 0.92, "spin_orbit_coupling_included": true, "bare_ionisation_energy_eV": 5.61, "bare_electron_affinity_eV": 4.23}, "film": {"formula": "Sr2Ta2O7", "space_group": "Cmcm", "lattice_lengths_A": [3.955, 27.185, 5.689], "face": "(010)", "cells_in_the_ending": 1, "outer_planes_before_relaxing": "SrO₂, TaO at 1.6 Å", "on_the_relaxed_bare_face": "each element's outermost atom lies at a depth of 0.0 Å for O, 0.6 Å for Sr and 1.2 Å for Ta", "note": "The lattice lengths are the unstrained crystal's, and the bare levels the strained film's.", "hse06_gap_eV": 4.36, "r2scan_rvv10_gap_without_spin_orbit_coupling_eV": 3.43, "spin_orbit_coupling_included": true, "bare_ionisation_energy_eV": 7.64, "bare_electron_affinity_eV": 3.28}, "fit": "3 cells of Sr₂Ta₂O₇(010) on 2 of OsP₂(101), with [001] along [10-1], in 69.2 Å² and 240 atoms; the film is strained by +3.2% and −0.6% in the plane and −0.8% along its normal", "values": {"valence_offset_eV": -3.63, "conduction_offset_eV": -0.65, "work_of_separation_J_per_m2": 0.71, "shortest_distance_across_A": 1.78, "interface_dipole_eV": -1.6, "alignment": "staggered (type II), with the lower conduction edge in Sr₂Ta₂O₇ and the higher valence edge in OsP₂"}, "standard_errors": {}, "definitions": {"valence_offset_eV": "The film's valence edge less the substrate's.", "conduction_offset_eV": "The film's conduction edge less the substrate's.", "work_of_separation_J_per_m2": "The energy to part the interface into two relaxed slabs, with the film still strained.", "shortest_distance_across_A": "The shortest distance between an atom of the substrate and one of the film.", "interface_dipole_eV": "How far joining raises the film's levels against the substrate's, from where a common vacuum level puts them."}, "search": ["the learned potential PET-MAD, with D3's dispersion, relaxed 32 placings, and has a work of separation of 0.64 J/m² for this one", "OsP₂ ends, before relaxing and in one cell of its face, in P₂, Os₂ at 0.4 Å, P₂ at 0.8 Å, P₂ at 2.5 Å", "Sr₂Ta₂O₇ ends, before relaxing and in one cell of its face, in SrO₂, TaO at 1.6 Å"], "other_endings": [], "bonding": "shortest distance across 1.78 Å (O–P, the film's atom first); contacts within 1.17 times their covalent radii and 0.7 Å of both atoms' shortest: O–P 1.4 per nm² at 1.78 Å, O–Os 1.4 per nm² at 2.32 Å, Sr–P 7.2 per nm² at 3.01–3.23 Å, Sr–Os 2.9 per nm² at 3.35–3.59 Å", "structure": {"cell_A": [[5.872, 0.0, 0.0], [0.0, 11.789, 0.0], [0.0, 0.0, 61.44]], "symbols": "P P Os Os P P P P Os Os P P P P Os Os P P P P Os Os P P P P Os Os P P P P Os Os P P P P Os Os P P P P Os Os P P P P Os Os P P P P Os Os P P P P Os Os P P P P Os Os P P P P Os Os P P P P Os Os P P P P Os Os P P P P Os Os P P P P Os Os P P P P Os Os P P Sr O O Ta O O O Ta Sr O O O O Sr Ta O O O Ta O O Sr Sr O O Ta O O O Ta Sr O O O O Sr Ta O O O Ta O O Sr Sr O O Ta O O O Ta Sr O O O O Sr Ta O O O Ta O O Sr Sr O O Ta O O O Ta Sr O O O O Sr Ta O O O Ta O O Sr Sr O O Ta O O O Ta Sr O O O O Sr Ta O O O Ta O O Sr Sr O O Ta O O O Ta Sr O O O O Sr Ta O O O Ta O O Sr", "substrate_atoms": 108, "positions_from_the_learned_potential_A": [[5.15, 3.72, 6.98], [2.21, 5.13, 6.97], [0.06, 11.72, 7.38], [2.99, 3.02, 7.38], [0.79, 2.2, 7.49], [3.72, 0.76, 7.49], [3.65, 3.69, 9.41], [0.72, 5.15, 9.41], [4.37, 0.01, 9.83], [1.43, 2.94, 9.83], [5.1, 2.2, 10.22], [2.17, 0.75, 10.22], [2.19, 3.7, 11.92], [5.13, 5.15, 11.92], [2.91, 0.0, 12.33], [5.84, 2.95, 12.33], [3.62, 2.2, 12.75], [0.69, 0.75, 12.75], [0.73, 3.7, 14.46], [3.66, 5.15, 14.46], [1.44, 0.0, 14.87], [4.38, 2.95, 14.87], [2.16, 2.2, 15.29], [5.1, 0.75, 15.29], [5.14, 3.7, 17.0], [2.2, 5.15, 17.0], [5.85, 0.0, 17.41], [2.92, 2.95, 17.41], [0.7, 2.2, 17.83], [3.63, 0.75, 17.83], [3.67, 3.7, 19.54], [0.74, 5.15, 19.54], [4.39, 0.0, 19.95], [1.45, 2.95, 19.95], [5.11, 2.2, 20.36], [2.17, 0.75, 20.36], [2.21, 3.7, 22.08], [5.15, 5.15, 22.08], [2.93, 0.0, 22.49], [5.86, 2.95, 22.49], [3.64, 2.2, 22.9], [0.71, 0.75, 22.9], [0.75, 3.71, 24.56], [3.69, 5.16, 24.59], [1.47, 11.78, 25.01], [4.43, 2.95, 24.97], [2.2, 2.21, 25.34], [5.13, 0.72, 25.41], [5.11, 3.72, 27.16], [2.18, 5.12, 27.21], [5.86, 0.1, 27.5], [2.91, 2.89, 27.36], [0.76, 2.26, 27.69], [3.66, 0.79, 27.73], [5.15, 9.62, 6.98], [2.21, 11.02, 6.97], [0.06, 5.83, 7.38], [2.99, 8.92, 7.38], [0.79, 8.09, 7.49], [3.72, 6.66, 7.49], [3.65, 9.59, 9.41], [0.72, 11.05, 9.41], [4.37, 5.9, 9.83], [1.43, 8.84, 9.83], [5.1, 8.09, 10.22], [2.17, 6.65, 10.22], [2.19, 9.59, 11.92], [5.13, 11.04, 11.92], [2.91, 5.89, 12.33], [5.84, 8.84, 12.33], [3.62, 8.09, 12.75], [0.69, 6.64, 12.75], [0.73, 9.59, 14.46], [3.66, 11.04, 14.46], [1.44, 5.89, 14.87], [4.38, 8.84, 14.87], [2.16, 8.09, 15.29], [5.1, 6.64, 15.29], [5.14, 9.59, 17.0], [2.2, 11.04, 17.0], [5.85, 5.89, 17.41], [2.92, 8.84, 17.41], [0.7, 8.09, 17.83], [3.63, 6.64, 17.83], [3.67, 9.59, 19.54], [0.74, 11.04, 19.54], [4.39, 5.89, 19.95], [1.45, 8.84, 19.95], [5.11, 8.09, 20.36], [2.17, 6.64, 20.36], [2.21, 9.59, 22.08], [5.15, 11.04, 22.08], [2.93, 5.89, 22.49], [5.86, 8.84, 22.49], [3.64, 8.09, 22.9], [0.71, 6.64, 22.9], [0.75, 9.58, 24.62], [3.68, 11.03, 24.6], [1.47, 5.9, 25.01], [4.41, 8.85, 25.05], [2.19, 8.11, 25.47], [5.14, 6.63, 25.46], [5.12, 9.6, 27.24], [2.18, 11.01, 27.25], [5.85, 5.89, 27.5], [2.92, 8.76, 27.53], [0.7, 8.07, 28.04], [3.66, 6.6, 27.76], [1.5, 4.57, 53.96], [0.03, 6.53, 54.47], [2.96, 6.53, 54.47], [4.43, 6.53, 53.38], [4.42, 4.57, 52.98], [0.02, 6.53, 51.66], [2.95, 6.54, 51.67], [1.49, 6.53, 50.45], [4.43, 4.57, 50.4], [1.48, 4.57, 50.22], [0.01, 6.54, 48.96], [2.95, 6.53, 48.96], [4.42, 8.5, 47.7], [1.48, 8.5, 47.54], [4.42, 6.54, 47.46], [0.04, 6.55, 46.26], [2.93, 6.52, 46.26], [1.48, 8.5, 44.96], [1.48, 6.53, 44.64], [0.12, 6.52, 43.37], [2.85, 6.55, 43.38], [4.42, 8.5, 43.22], [1.48, 6.54, 41.2], [5.79, 4.58, 41.05], [3.05, 4.56, 41.05], [4.42, 4.57, 39.78], [4.42, 6.54, 39.47], [5.87, 8.48, 38.16], [2.97, 8.52, 38.16], [1.48, 4.57, 36.97], [4.42, 6.54, 36.88], [1.48, 6.54, 36.73], [0.01, 4.57, 35.47], [2.95, 4.57, 35.47], [4.37, 6.54, 34.17], [1.53, 6.5, 34.08], [4.41, 4.57, 33.99], [5.77, 4.68, 32.65], [2.82, 4.53, 32.89], [1.68, 6.57, 31.5], [1.65, 4.58, 31.1], [0.35, 8.38, 29.77], [3.09, 8.66, 30.01], [4.65, 6.52, 30.75], [1.5, 8.5, 53.96], [0.03, 10.46, 54.47], [2.96, 10.46, 54.47], [4.43, 10.46, 53.38], [4.42, 8.5, 52.98], [0.02, 10.46, 51.66], [2.95, 10.47, 51.67], [1.49, 10.46, 50.45], [4.43, 8.5, 50.4], [1.48, 8.5, 50.22], [0.01, 10.47, 48.96], [2.95, 10.46, 48.96], [4.42, 0.64, 47.7], [1.48, 0.64, 47.54], [4.42, 10.46, 47.46], [0.04, 10.48, 46.26], [2.93, 10.45, 46.26], [1.48, 0.64, 44.96], [1.48, 10.46, 44.64], [0.12, 10.45, 43.37], [2.85, 10.48, 43.38], [4.42, 0.64, 43.22], [1.48, 10.46, 41.2], [5.79, 8.51, 41.05], [3.05, 8.49, 41.05], [4.42, 8.5, 39.78], [4.42, 10.47, 39.47], [5.87, 0.62, 38.16], [2.97, 0.66, 38.16], [1.48, 8.5, 36.97], [4.42, 10.46, 36.88], [1.48, 10.46, 36.73], [0.01, 8.5, 35.47], [2.95, 8.5, 35.47], [4.45, 10.46, 34.16], [1.51, 10.5, 34.1], [4.46, 8.5, 34.02], [5.79, 8.41, 32.63], [2.92, 8.54, 32.81], [1.42, 10.43, 31.54], [1.7, 8.52, 31.2], [0.36, 0.42, 29.81], [3.21, 0.59, 30.26], [4.73, 10.44, 30.41], [1.5, 0.64, 53.96], [0.03, 2.6, 54.47], [2.96, 2.6, 54.47], [4.43, 2.6, 53.38], [4.42, 0.64, 52.98], [0.02, 2.6, 51.66], [2.95, 2.61, 51.67], [1.49, 2.6, 50.45], [4.43, 0.64, 50.4], [1.48, 0.64, 50.22], [0.01, 2.61, 48.96], [2.95, 2.6, 48.96], [4.42, 4.57, 47.7], [1.48, 4.57, 47.54], [4.42, 2.61, 47.46], [0.04, 2.62, 46.26], [2.93, 2.59, 46.26], [1.48, 4.57, 44.96], [1.48, 2.6, 44.64], [0.12, 2.59, 43.37], [2.85, 2.62, 43.38], [4.42, 4.57, 43.22], [1.48, 2.61, 41.2], [5.79, 0.65, 41.05], [3.05, 0.63, 41.05], [4.42, 0.64, 39.78], [4.42, 2.61, 39.47], [5.87, 4.55, 38.16], [2.97, 4.59, 38.16], [1.48, 0.64, 36.97], [4.42, 2.61, 36.88], [1.48, 2.61, 36.73], [0.01, 0.64, 35.47], [2.95, 0.64, 35.47], [4.46, 2.61, 34.17], [1.47, 2.61, 34.07], [4.43, 0.65, 33.99], [5.79, 0.63, 32.66], [2.81, 0.65, 32.91], [1.35, 2.61, 31.39], [1.62, 0.63, 31.16], [0.32, 4.85, 29.82], [3.22, 4.52, 30.21], [4.77, 2.62, 30.21]], "relaxed_positions_A": [[5.15, 3.72, 6.98], [2.21, 5.13, 6.97], [0.06, 11.72, 7.38], [2.99, 3.02, 7.38], [0.79, 2.2, 7.49], [3.72, 0.76, 7.49], [3.65, 3.69, 9.41], [0.72, 5.15, 9.41], [4.37, 0.01, 9.83], [1.43, 2.94, 9.83], [5.1, 2.2, 10.22], [2.17, 0.75, 10.22], [2.19, 3.7, 11.92], [5.13, 5.15, 11.92], [2.91, 0.0, 12.33], [5.84, 2.95, 12.33], [3.62, 2.2, 12.75], [0.69, 0.75, 12.75], [0.73, 3.7, 14.46], [3.66, 5.15, 14.46], [1.44, 0.0, 14.87], [4.38, 2.95, 14.87], [2.16, 2.2, 15.29], [5.1, 0.75, 15.29], [5.14, 3.7, 17.0], [2.2, 5.15, 17.0], [5.85, 0.0, 17.41], [2.92, 2.95, 17.41], [0.7, 2.2, 17.83], [3.63, 0.75, 17.83], [3.67, 3.7, 19.54], [0.74, 5.15, 19.54], [4.39, 0.0, 19.95], [1.45, 2.95, 19.95], [5.11, 2.2, 20.36], [2.17, 0.75, 20.36], [2.21, 3.7, 22.08], [5.15, 5.15, 22.08], [2.93, 0.0, 22.49], [5.86, 2.95, 22.49], [3.64, 2.2, 22.9], [0.71, 0.75, 22.9], [0.75, 3.72, 24.59], [3.69, 5.17, 24.61], [1.45, 11.78, 25.04], [4.43, 2.96, 24.99], [2.19, 2.2, 25.35], [5.12, 0.77, 25.44], [5.04, 3.75, 27.2], [2.1, 5.15, 27.27], [5.8, 0.12, 27.6], [2.85, 2.89, 27.39], [0.72, 2.31, 27.83], [3.59, 0.8, 27.72], [5.15, 9.62, 6.98], [2.21, 11.02, 6.97], [0.06, 5.83, 7.38], [2.99, 8.92, 7.38], [0.79, 8.09, 7.49], [3.72, 6.66, 7.49], [3.65, 9.59, 9.41], [0.72, 11.05, 9.41], [4.37, 5.9, 9.83], [1.43, 8.84, 9.83], [5.1, 8.09, 10.22], [2.17, 6.65, 10.22], [2.19, 9.59, 11.92], [5.13, 11.04, 11.92], [2.91, 5.89, 12.33], [5.84, 8.84, 12.33], [3.62, 8.09, 12.75], [0.69, 6.64, 12.75], [0.73, 9.59, 14.46], [3.66, 11.04, 14.46], [1.44, 5.89, 14.87], [4.38, 8.84, 14.87], [2.16, 8.09, 15.29], [5.1, 6.64, 15.29], [5.14, 9.59, 17.0], [2.2, 11.04, 17.0], [5.85, 5.89, 17.41], [2.92, 8.84, 17.41], [0.7, 8.09, 17.83], [3.63, 6.64, 17.83], [3.67, 9.59, 19.54], [0.74, 11.04, 19.54], [4.39, 5.89, 19.95], [1.45, 8.84, 19.95], [5.11, 8.09, 20.36], [2.17, 6.64, 20.36], [2.21, 9.59, 22.08], [5.15, 11.04, 22.08], [2.93, 5.89, 22.49], [5.86, 8.84, 22.49], [3.64, 8.09, 22.9], [0.71, 6.64, 22.9], [0.74, 9.59, 24.63], [3.68, 11.05, 24.62], [1.49, 5.9, 25.02], [4.41, 8.88, 25.07], [2.17, 8.1, 25.48], [5.13, 6.67, 25.45], [5.04, 9.62, 27.28], [2.09, 10.98, 27.27], [5.77, 5.95, 27.47], [2.83, 8.78, 27.54], [0.63, 8.06, 28.09], [3.61, 6.61, 27.94], [1.37, 4.46, 54.15], [-0.1, 6.42, 54.66], [2.84, 6.42, 54.66], [4.3, 6.42, 53.57], [4.3, 4.46, 53.18], [-0.11, 6.42, 51.85], [2.83, 6.42, 51.86], [1.36, 6.42, 50.64], [4.31, 4.46, 50.59], [1.36, 4.46, 50.41], [-0.11, 6.43, 49.15], [2.83, 6.42, 49.15], [4.29, 8.39, 47.89], [1.36, 8.39, 47.73], [4.3, 6.42, 47.65], [-0.09, 6.44, 46.45], [2.8, 6.41, 46.45], [1.36, 8.39, 45.15], [1.36, 6.42, 44.84], [-0.01, 6.41, 43.57], [2.73, 6.44, 43.57], [4.3, 8.39, 43.41], [1.36, 6.42, 41.39], [5.66, 4.47, 41.24], [2.93, 4.44, 41.24], [4.29, 4.46, 39.97], [4.3, 6.42, 39.66], [5.74, 8.37, 38.36], [2.85, 8.4, 38.36], [1.36, 4.46, 37.16], [4.3, 6.42, 37.08], [1.36, 6.42, 36.92], [-0.11, 4.46, 35.66], [2.83, 4.45, 35.66], [4.25, 6.43, 34.39], [1.41, 6.39, 34.24], [4.32, 4.45, 34.17], [5.72, 4.56, 32.91], [2.74, 4.42, 33.08], [1.58, 6.46, 31.67], [1.55, 4.44, 31.3], [0.35, 8.3, 29.83], [3.09, 8.52, 30.32], [4.52, 6.38, 30.81], [1.37, 8.39, 54.15], [-0.1, 10.35, 54.66], [2.84, 10.35, 54.66], [4.3, 10.35, 53.57], [4.3, 8.39, 53.18], [-0.11, 10.35, 51.85], [2.83, 10.35, 51.86], [1.36, 10.35, 50.64], [4.31, 8.39, 50.59], [1.36, 8.39, 50.41], [-0.11, 10.36, 49.15], [2.83, 10.35, 49.15], [4.29, 0.53, 47.89], [1.36, 0.53, 47.73], [4.3, 10.35, 47.65], [-0.09, 10.37, 46.45], [2.8, 10.34, 46.45], [1.36, 0.53, 45.15], [1.36, 10.35, 44.84], [-0.01, 10.34, 43.57], [2.73, 10.37, 43.57], [4.3, 0.53, 43.41], [1.36, 10.35, 41.39], [5.66, 8.4, 41.24], [2.93, 8.37, 41.24], [4.29, 8.39, 39.97], [4.3, 10.35, 39.66], [5.74, 0.51, 38.36], [2.85, 0.54, 38.36], [1.36, 8.39, 37.16], [4.3, 10.35, 37.08], [1.36, 10.35, 36.92], [-0.11, 8.39, 35.66], [2.83, 8.38, 35.66], [4.34, 10.35, 34.39], [1.37, 10.4, 34.25], [4.32, 8.39, 34.18], [5.62, 8.3, 32.79], [2.72, 8.44, 33.06], [1.29, 10.33, 31.68], [1.6, 8.41, 31.34], [0.33, 0.34, 29.87], [3.14, 0.5, 30.43], [4.67, 10.35, 30.35], [1.37, 0.53, 54.15], [-0.1, 2.49, 54.66], [2.84, 2.49, 54.66], [4.3, 2.49, 53.57], [4.3, 0.53, 53.18], [-0.11, 2.49, 51.85], [2.83, 2.49, 51.86], [1.36, 2.49, 50.64], [4.31, 0.53, 50.59], [1.36, 0.53, 50.41], [-0.11, 2.5, 49.15], [2.83, 2.49, 49.15], [4.29, 4.46, 47.89], [1.36, 4.46, 47.73], [4.3, 2.49, 47.65], [-0.09, 2.51, 46.45], [2.8, 2.48, 46.45], [1.36, 4.46, 45.15], [1.36, 2.49, 44.84], [-0.01, 2.48, 43.57], [2.73, 2.51, 43.57], [4.3, 4.46, 43.41], [1.36, 2.49, 41.39], [5.66, 0.54, 41.24], [2.93, 0.51, 41.24], [4.29, 0.53, 39.97], [4.3, 2.49, 39.66], [5.74, 4.44, 38.36], [2.85, 4.47, 38.36], [1.36, 0.53, 37.16], [4.3, 2.49, 37.08], [1.36, 2.49, 36.92], [-0.11, 0.53, 35.66], [2.83, 0.52, 35.66], [4.34, 2.49, 34.38], [1.36, 2.49, 34.22], [4.31, 0.53, 34.14], [5.69, 0.51, 32.85], [2.71, 0.51, 33.08], [1.27, 2.47, 31.61], [1.54, 0.52, 31.28], [0.17, 4.64, 30.11], [3.1, 4.38, 30.37], [4.7, 2.52, 30.17]], "largest_force_eV_per_A": 0.068}, "notes_on_the_results": {"warnings": ["Alone, the slab of OsP₂ has states deep in its gap, as a face that isn't fully reconstructed does. Its bare levels, the dipole and the work may therefore be far from a real surface's, and so may the line-up where the crystals hardly bond."]}, "run_times": ["structure search with the learned potential PET-MAD and D3 (240 atoms): 544 s on 16 vCPUs (AMD EPYC).", "r²SCAN+rVV10 potentials and edges of a bulk crystal in our DFT code, 2 runs (6 to 22 atoms): 7 to 11 s each on 16 vCPUs (AMD EPYC).", "HSE06 band edges of a bulk crystal in our DFT code (6 atoms): 7 s on 16 vCPUs (AMD EPYC).", "HSE06 band edges of a bulk crystal in our DFT code (22 atoms): 16 s on 60 vCPUs (Intel Xeon).", "r²SCAN+rVV10 relaxation of a slab in our DFT code, 3 runs (108 to 240 atoms): 186 to 3,464 s each on 16 vCPUs (Intel Xeon).", "r²SCAN+rVV10 single point of a slab in our DFT code, 3 runs (108 to 240 atoms): 99 to 552 s each on 16 vCPUs (Intel Xeon)."]}